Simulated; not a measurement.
{"formula": "Hf10AuSn7", "space_group": "P-31m", "property": "plasma frequency and Fermi velocity", "method": {"name": "r²SCAN", "program": "The DFT code and BoltzTraP2 26.3.1", "known_error": "In our tests on 28 metals, its plasma frequencies missed the measured ones by 13% in the median and were mostly too high, most of all in the magnets Fe and FeSn, at 1.7 and 2.6 times the measured."}, "notes": ["BoltzTraP2 interpolated the bands from 1323 irreducible k-points. The sums over the Fermi surface are at 300 K, without spin–orbit coupling. The plasma frequency is Drude's, unscreened. All electrons are taken to have one mean free path λ, which isn't calculated. Correlations that make electrons heavier are left out."], "structure": {"cell": {"a": 8.688, "c": 5.868}, "sites": [["Hf", "2c", "1/3", "2/3", 0], ["Hf", "2d", "1/3", "2/3", 0.5], ["Hf", "6k", 0.2788, 0, 0.248], ["Au", "1a", 0, 0, 0], ["Sn", "1b", 0, 0, 0.5], ["Sn", "6k", 0.3852, 0, 0.7496]], "relaxed_in": "r²SCAN", "starting_structure": "a guess, made by putting other elements into another crystal's structure, and relaxing or resizing it with learned potentials"}, "values": {"plasma_frequency_eV": 2.77, "rms_fermi_velocity_1e5_m_per_s": 3.35, "resistivity_times_mean_free_path_1e-16_ohm_m2": 23.6, "lowest_plasma_frequency_eV": 1.89, "highest_plasma_frequency_eV": 3.98, "resistivity_times_mean_free_path_along_best_axis_1e-16_ohm_m2": 12.9, "resistivity_times_mean_free_path_along_worst_axis_1e-16_ohm_m2": 40.5}, "ground_state": {"method": "r²SCAN", "program": "dft", "energy_above_hull_meV_per_atom": 0, "magnetic_order": "none"}, "notes_on_the_results": {"notes": ["The plasma frequency is 1.89 eV in the ab plane and 3.98 along c, with a root mean square of 2.77. On their own k-mesh, these sums have 0.56 states per eV and atom at the Fermi level.", "The resistivity times λ is 40.5 × 10⁻¹⁶ Ω m² in the ab plane and 12.9 along c, with a harmonic mean of 23.6."]}, "run_times": {"this_property": ["r²SCAN single point with band energies, 9 runs (18 atoms, 175 k-points): from 28 s (bands at 42 k-points) to 3.5 min (bands at 1,323 k-points) on 16 vCPUs (Intel Xeon), summing to 16 min.", "BoltzTraP2, band interpolation and Boltzmann transport, 5 runs (18 atoms): from 3 s (9 bands, 42 irreducible k-points) to 11 s (10 bands, 1,323 irreducible k-points) on 4 vCPUs (AMD EPYC), summing to 24 s.", "Together these used 4.4 vCPU-hours."]}}